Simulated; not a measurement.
{"series": "P in elemental metals, between the sites", "what_changes": "the host", "about": "These values are gathered from the members' own records, and the series may have further members that aren't given here. A pair of members is compared in the methods that have both. The methods disagree on it if two put it in opposite orders, each by more than any stated margin, and it's otherwise too close to tell if one is within that margin. Signs are counted likewise. A percentage is null where the mean size is within the margin. Agreement between methods doesn't show that they're right.", "quantities": [{"quantity": "the static solution energy from the guest's element, in eV", "methods_and_checks": [{"for": ["Al", "Ti", "Cu", "Mo", "Ru", "Rh", "Pd", "Ta", "β-Ta", "W", "β-W", "Ir", "Pt"], "about": "The guest's element is taken as P₂ gas, which is not its standard state. Calculated in VASP, in an ideal crystal, at r²SCAN's structures, which began from learned potentials' searches. The other methods are single points. We found no sound measurement for this sort of guest and host, so these values are unchecked."}, {"for": ["Co", "fcc Co", "Ni"], "about": "The guest's element is taken as P₂ gas, which is not its standard state. Calculated in VASP, in an ideal crystal, at RPBE's structures, which began from learned potentials' searches. The other methods are single points. We found no sound measurement for this sort of guest and host, so these values are unchecked."}], "members": [{"member": "Al", "note": "Its own record lists a doubt.", "r²SCAN": 1.68, "r²SCAN+rVV10": 1.51, "PBEsol": 1.05, "RPBE": 1.59}, {"member": "Ti", "r²SCAN": -2.12, "r²SCAN+rVV10": -2.26, "PBEsol": -2.12, "RPBE": -1.63}, {"member": "Co", "RPBE": 1.16, "r²SCAN": 1.28, "PBEsol": 0.82}, {"member": "fcc Co", "RPBE": 0.67, "r²SCAN": 1.73, "PBEsol": 0.12}, {"member": "Ni", "PBEsol": 0.09}, {"member": "Cu", "r²SCAN": 1.43, "r²SCAN+rVV10": 1.41, "PBEsol": 1.25, "RPBE": 1.46}, {"member": "Mo", "r²SCAN": 2.93, "r²SCAN+rVV10": 2.85, "PBEsol": 2.66, "RPBE": 3.0}, {"member": "Ru", "note": "Its own record lists a doubt.", "r²SCAN": 2.4, "r²SCAN+rVV10": 2.35, "PBEsol": 2.36, "RPBE": 2.45}, {"member": "Rh", "r²SCAN+rVV10": -0.28, "PBEsol": -0.15, "RPBE": -0.15}, {"member": "Pd", "note": "Its own record lists a doubt.", "r²SCAN": -2.23, "r²SCAN+rVV10": -2.32, "PBEsol": -2.2, "RPBE": -1.87}, {"member": "Ta", "r²SCAN+rVV10": -0.98, "PBEsol": -0.63, "RPBE": -0.35}, {"member": "β-Ta", "r²SCAN": -1.48, "r²SCAN+rVV10": -1.64, "PBEsol": -1.6, "RPBE": -1.04}, {"member": "W", "r²SCAN": 4.85, "r²SCAN+rVV10": 4.78, "PBEsol": 4.43, "RPBE": 4.79}, {"member": "β-W", "r²SCAN": 3.01, "r²SCAN+rVV10": 2.89, "PBEsol": 2.55, "RPBE": 3.03}, {"member": "Ir", "note": "Its own record lists a doubt.", "r²SCAN": 2.32, "r²SCAN+rVV10": 2.27, "PBEsol": 2.36, "RPBE": 2.36}, {"member": "Pt", "note": "Its own record lists a doubt.", "r²SCAN+rVV10": -0.5, "PBEsol": -0.27}]}, {"quantity": "the static migration barrier in the easiest direction, in eV", "methods_and_checks": [{"for": ["Al", "Ti", "Cu", "Mo", "Ru", "Rh", "Pd", "Ta", "β-Ta", "W", "β-W", "Ir", "Pt"], "about": "Calculated in VASP, in an ideal crystal, at r²SCAN's structures, which began from learned potentials' searches. The other methods are single points. We found no sound measurement for this sort of guest and host, so these values are unchecked."}, {"for": ["Co", "fcc Co", "Ni"], "about": "Calculated in VASP, in an ideal crystal, at RPBE's structures, which began from learned potentials' searches. The other methods are single points. We found no sound measurement for this sort of guest and host, so these values are unchecked."}], "members": [{"member": "Al", "note": "With vacancies in equilibrium, r²SCAN has only about 10^-16 of the guests as interstitials at 400 °C. Its own record lists a doubt.", "r²SCAN": 0.22, "r²SCAN+rVV10": 0.23, "PBEsol": 0.16, "RPBE": 0.1}, {"member": "Ti", "note": "With vacancies in equilibrium, r²SCAN has only about 10^-6 of the guests as interstitials at 400 °C.", "r²SCAN": 0.76, "r²SCAN+rVV10": 0.74, "PBEsol": 0.48, "RPBE": 0.76}, {"member": "Co", "note": "With vacancies in equilibrium, RPBE has only about 10^-18 of the guests as interstitials at 400 °C.", "RPBE": 0.34, "PBEsol": 0.35}, {"member": "fcc Co", "note": "With vacancies in equilibrium, RPBE has only about 10^-14 of the guests as interstitials at 400 °C.", "RPBE": 0.99, "r²SCAN": 0.86, "PBEsol": 1.05}, {"member": "Ni", "note": "With vacancies in equilibrium, RPBE has only about 10^-16 of the guests as interstitials at 400 °C.", "RPBE": 1.03, "r²SCAN": 1.11, "PBEsol": 1.08}, {"member": "Cu", "note": "With vacancies in equilibrium, r²SCAN has only about 10^-17 of the guests as interstitials at 400 °C.", "r²SCAN": 0.63, "r²SCAN+rVV10": 0.65, "PBEsol": 0.64, "RPBE": 0.54}, {"member": "Mo", "note": "With vacancies in equilibrium, r²SCAN has only about 10^-30 of the guests as interstitials at 400 °C. Its own record lists a doubt.", "r²SCAN": 0.34, "r²SCAN+rVV10": 0.33, "PBEsol": 0.26, "RPBE": 0.27}, {"member": "Ru", "note": "With vacancies in equilibrium, r²SCAN has only about 10^-25 of the guests as interstitials at 400 °C. Its own record lists a doubt.", "r²SCAN": 0.93, "r²SCAN+rVV10": 0.93, "PBEsol": 0.95, "RPBE": 0.88}, {"member": "Rh", "note": "With vacancies in equilibrium, r²SCAN has only about 10^-11 of the guests as interstitials at 400 °C. Its own record lists a doubt.", "r²SCAN": 2.12, "r²SCAN+rVV10": 2.17, "PBEsol": 2.22, "RPBE": 2.01}, {"member": "Pd", "note": "Its own record lists a doubt.", "r²SCAN": 1.38, "r²SCAN+rVV10": 1.41, "PBEsol": 1.51, "RPBE": 1.27}, {"member": "Ta", "note": "With vacancies in equilibrium, r²SCAN has only about 10^-6 of the guests as interstitials at 400 °C.", "r²SCAN": 0.96, "r²SCAN+rVV10": 0.96, "PBEsol": 0.93, "RPBE": 0.91}, {"member": "β-Ta", "note": "With vacancies in equilibrium, r²SCAN has only about 10^-8 of the guests as interstitials at 400 °C.", "r²SCAN": 1.35, "r²SCAN+rVV10": 1.37, "PBEsol": 1.29, "RPBE": 1.22}, {"member": "W", "note": "With vacancies in equilibrium, r²SCAN has only about 10^-34 of the guests as interstitials at 400 °C. Its own record lists a doubt.", "r²SCAN": 0.4, "r²SCAN+rVV10": 0.4, "PBEsol": 0.35, "RPBE": 0.33}, {"member": "β-W", "note": "With vacancies in equilibrium, r²SCAN has only about 10^-23 of the guests as interstitials at 400 °C.", "r²SCAN": 0.44, "r²SCAN+rVV10": 0.45, "PBEsol": 0.49, "RPBE": 0.48}, {"member": "Ir", "note": "With vacancies in equilibrium, r²SCAN has only about 10^-17 of the guests as interstitials at 400 °C. Its own record lists a doubt.", "r²SCAN": 2.28, "r²SCAN+rVV10": 2.31, "PBEsol": 2.3, "RPBE": 2.14}, {"member": "Pt", "note": "With vacancies in equilibrium, r²SCAN has only about 10^-5 of the guests as interstitials at 400 °C. Its own record lists a doubt.", "r²SCAN": 1.12, "r²SCAN+rVV10": 1.14, "PBEsol": 1.15, "RPBE": 1.03}]}, {"quantity": "log₁₀ of a lone interstitial's diffusivity in m²/s, in the fastest direction at 400 °C, by transition-state theory with the guest's own vibrations", "methods_and_checks": [{"for": ["Al", "Ti", "Cu", "Mo", "Ru", "Rh", "Pd", "Ta", "β-Ta", "W", "β-W", "Ir", "Pt"], "about": "Calculated in VASP, in an ideal crystal, at r²SCAN's structures, which began from learned potentials' searches. The other methods are single points. We found no sound measurement for this sort of guest and host, so these values are unchecked."}, {"for": ["Co", "fcc Co", "Ni"], "about": "Calculated in VASP, in an ideal crystal, at RPBE's structures, which began from learned potentials' searches. The other methods are single points. We found no sound measurement for this sort of guest and host, so these values are unchecked."}], "members": [{"member": "Al", "note": "With vacancies in equilibrium, r²SCAN has only about 10^-16 of the guests as interstitials at 400 °C. Its own record lists a doubt.", "r²SCAN": -9.4, "r²SCAN+rVV10": -9.5, "PBEsol": -8.9, "RPBE": -8.5}, {"member": "Ti", "note": "With vacancies in equilibrium, r²SCAN has only about 10^-6 of the guests as interstitials at 400 °C.", "r²SCAN": -11.3, "r²SCAN+rVV10": -11.1, "PBEsol": -9.2, "RPBE": -11.4}, {"member": "Co", "note": "With vacancies in equilibrium, RPBE has only about 10^-18 of the guests as interstitials at 400 °C.", "RPBE": -8.9, "r²SCAN": -8.6, "PBEsol": -9.0}, {"member": "fcc Co", "note": "With vacancies in equilibrium, RPBE has only about 10^-14 of the guests as interstitials at 400 °C.", "RPBE": -13.6, "r²SCAN": -12.8, "PBEsol": -14.3}, {"member": "Ni", "note": "With vacancies in equilibrium, RPBE has only about 10^-16 of the guests as interstitials at 400 °C.", "RPBE": -13.2, "r²SCAN": -13.8, "PBEsol": -13.6}, {"member": "Cu", "note": "With vacancies in equilibrium, r²SCAN has only about 10^-17 of the guests as interstitials at 400 °C.", "r²SCAN": -11.6, "r²SCAN+rVV10": -11.8, "PBEsol": -11.7, "RPBE": -11.1}, {"member": "Mo", "note": "With vacancies in equilibrium, r²SCAN has only about 10^-30 of the guests as interstitials at 400 °C. Its own record lists a doubt.", "r²SCAN": -9.8, "r²SCAN+rVV10": -9.8, "PBEsol": -9.2, "RPBE": -9.3}, {"member": "Ru", "note": "With vacancies in equilibrium, r²SCAN has only about 10^-25 of the guests as interstitials at 400 °C. Its own record lists a doubt.", "r²SCAN": -13.4, "r²SCAN+rVV10": -13.4, "PBEsol": -13.5, "RPBE": -12.9}, {"member": "Rh", "note": "With vacancies in equilibrium, r²SCAN has only about 10^-11 of the guests as interstitials at 400 °C. Its own record lists a doubt.", "r²SCAN": -22.0, "r²SCAN+rVV10": -22.3, "PBEsol": -22.7, "RPBE": -21.1}, {"member": "Pd", "note": "Its own record lists a doubt.", "r²SCAN": -15.9, "r²SCAN+rVV10": -16.2, "PBEsol": -16.9, "RPBE": -15.1}, {"member": "Ta", "note": "With vacancies in equilibrium, r²SCAN has only about 10^-6 of the guests as interstitials at 400 °C.", "r²SCAN": -13.4, "r²SCAN+rVV10": -13.4, "PBEsol": -13.3, "RPBE": -13.2}, {"member": "β-Ta", "note": "With vacancies in equilibrium, r²SCAN has only about 10^-8 of the guests as interstitials at 400 °C.", "r²SCAN": -16.0, "r²SCAN+rVV10": -16.2, "PBEsol": -15.6, "RPBE": -15.1}, {"member": "W", "note": "With vacancies in equilibrium, r²SCAN has only about 10^-34 of the guests as interstitials at 400 °C. Its own record lists a doubt.", "r²SCAN": -10.3, "r²SCAN+rVV10": -10.3, "PBEsol": -9.9, "RPBE": -9.7}, {"member": "β-W", "note": "With vacancies in equilibrium, r²SCAN has only about 10^-23 of the guests as interstitials at 400 °C.", "r²SCAN": -9.3, "r²SCAN+rVV10": -9.4, "PBEsol": -9.7, "RPBE": -9.7}, {"member": "Ir", "note": "With vacancies in equilibrium, r²SCAN has only about 10^-17 of the guests as interstitials at 400 °C. Its own record lists a doubt.", "r²SCAN": -23.2, "r²SCAN+rVV10": -23.4, "PBEsol": -23.3, "RPBE": -22.1}, {"member": "Pt", "note": "With vacancies in equilibrium, r²SCAN has only about 10^-5 of the guests as interstitials at 400 °C. Its own record lists a doubt.", "r²SCAN": -14.5, "r²SCAN+rVV10": -14.7, "PBEsol": -14.8, "RPBE": -13.8}], "agreement": {"margin": 0.3, "all methods": {"on_each_member's_sign": {"agree": 16, "disagree": 0}, "on_each_pair's_order": {"agree": 100, "disagree": 7, "too_close_to_tell": 13}}, "PBEsol against r²SCAN": {"on_each_member's_sign": {"agree": 16, "disagree": 0}, "on_each_pair's_order": {"agree": 101, "disagree": 6, "too_close_to_tell": 13}, "mean_difference": -0.0187, "mean_absolute_difference_as_percent_of_the_mean_size": 4.1, "mean_absolute_difference_in_changes_between_members_as_percent_of_their_mean_size": 18.6}, "RPBE against r²SCAN": {"on_each_member's_sign": {"agree": 16, "disagree": 0}, "on_each_pair's_order": {"agree": 107, "disagree": 5, "too_close_to_tell": 8}, "mean_difference": 0.413, "mean_absolute_difference_as_percent_of_the_mean_size": 4.6, "mean_absolute_difference_in_changes_between_members_as_percent_of_their_mean_size": 13.1}, "r²SCAN+rVV10 against r²SCAN": {"on_each_member's_sign": {"agree": 13, "disagree": 0}, "on_each_pair's_order": {"agree": 73, "disagree": 0, "too_close_to_tell": 5}, "mean_difference": -0.108, "mean_absolute_difference_as_percent_of_the_mean_size": 1.0, "mean_absolute_difference_in_changes_between_members_as_percent_of_their_mean_size": 3.3}}}]}